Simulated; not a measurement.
{"material": "R-3m Ca₂PI(10-14) on F-43m TiPtSn(100)", "family": "junctions of semiconductors and insulators", "design": {"substrate": "TiPtSn", "film": "Ca2PI", "fit": 1}, "method": "One abrupt interface between two stoichiometric slabs in vacuum, at 0 K, with the film strained to the substrate. Indices are on the axes of each space group's standard setting. Each crystal was relaxed beforehand in r²SCAN+rVV10 in VASP. The learned potential PET-MAD ranked its faces and endings, and with D3 chose the arrangement, and but for magnetic metals and some other magnets set the film's thinning and inner displacements and each slab's far face, which DFT holds as they are. r²SCAN+rVV10 in our DFT code (PAW, 480 eV, dipole correction) relaxed up to 6 Å on each side of the interface, and the same atoms of each slab alone, for up to three pairs of endings. The values are those of the pair with the highest work of separation less the cost of its two cuts, which is the potential's less what the bare slabs gain in DFT. Band edges are those of the unstrained bulk crystals in HSE06, plus any spin–orbit shift from r²SCAN in VASP, lined up by the atoms' potentials in each slab's middle, and followed to the interface along any field there.", "check_against_measurements": {"summary": "The valence offsets were compared with published measurements on 103 pairs, whatever face was measured, and the conduction offsets on 40, many of them derived from measured gaps. They were 0.91 and 0.93 eV off (root mean square). Half of the valence offsets were within 0.38 eV, but 19 missed by over 1 eV, and the worst by 3.9 eV. Sorted afterwards, those with a face that is said to be made neutral by a partly filled plane, or with a warning of a field, did no better than predicting no change, and those with a gap of over 6 eV were about 1.2 eV off. The work and the dipole are unchecked. About a fifth of the library was added after this comparison: most of its magnets, ordered alloys and semimetals, every crystal of over 24 atoms, and those with Pr, Nd or a noble gas.", "properties": {"valence offset": {"bar": "missed, with a mean error in a change of 0.92 eV, against a bar of 0.35 and 1.76 for predicting no change", "least_change_taken_as_resolved": "0.95 eV"}, "conduction offset": {"bar": "missed, with a mean error in a change of 0.70 eV, against a bar of 0.35 and 1.42 for predicting no change", "least_change_taken_as_resolved": "0.95 eV"}}}, "known_limit": "Our DFT code often warns that a k-mesh, which is shifted off Γ, lacks the crystal's symmetry. For 107 bulk crystals with that warning, the HSE06 gaps were within 0.1 eV of VASP's. Its effect on the slabs is untested.", "warnings": ["Nothing tests how far the two crystals would react in time, or whether this interface could be grown. Other faces, endings or oxygen contents can give very different values."], "caution": "Some of these results are doubtful; see the notes after them.", "substrate": {"formula": "TiPtSn", "space_group": "F-43m", "lattice_lengths_A": [6.178, 6.178, 6.178], "face": "(100)", "cells_in_the_ending": 2, "outer_planes_before_relaxing": "Pt, Ti₂Sn₂ at 1.5 Å", "on_the_relaxed_bare_face": "each element's outermost atom lies at a depth of 0.0 Å for Pt, 1.0 Å for Sn and 1.3 Å for Ti", "hse06_gap_eV": 1.21, "r2scan_rvv10_gap_without_spin_orbit_coupling_eV": 0.99, "spin_orbit_coupling_included": true, "bare_ionisation_energy_eV": 4.87, "bare_electron_affinity_eV": 3.67}, "film": {"formula": "Ca2PI", "space_group": "R-3m", "lattice_lengths_A": [4.289, 4.289, 22.14], "face": "(10-14)", "cells_in_the_ending": 1, "outer_planes_before_relaxing": "CaPI, Ca at 0.5 Å", "on_the_relaxed_bare_face": "each element's outermost atom lies at a depth of 0.0 Å for I, 0.1 Å for Ca and 0.1 Å for P", "note": "The lattice lengths are the unstrained crystal's, and the bare levels the strained film's.", "hse06_gap_eV": 2.32, "r2scan_rvv10_gap_without_spin_orbit_coupling_eV": 1.91, "spin_orbit_coupling_included": true, "bare_ionisation_energy_eV": 4.47, "bare_electron_affinity_eV": 2.14}, "fit": "2 cells of Ca₂PI(10-14) on 4 of TiPtSn(100), with [20-2-1] along [01-1], in 76.3 Å² and 144 atoms; the film is strained by +1.9% and −1.7% in the plane and +0.2% along its normal", "values": {"valence_offset_eV": -1.39, "conduction_offset_eV": -0.27, "work_of_separation_J_per_m2": 1.58, "shortest_distance_across_A": 2.59, "interface_dipole_eV": -1.8, "alignment": "staggered (type II), with the lower conduction edge in Ca₂PI and the higher valence edge in TiPtSn"}, "standard_errors": {}, "definitions": {"valence_offset_eV": "The film's valence edge less the substrate's.", "conduction_offset_eV": "The film's conduction edge less the substrate's.", "work_of_separation_J_per_m2": "The energy to part the interface into two relaxed slabs, with the film still strained.", "shortest_distance_across_A": "The shortest distance between an atom of the substrate and one of the film.", "interface_dipole_eV": "How far joining raises the film's levels against the substrate's, from where a common vacuum level puts them."}, "search": ["the learned potential PET-MAD, with D3's dispersion, relaxed 32 placings, and has a work of separation of 1.56 J/m² for this one", "TiPtSn(100) is made neutral by a partly filled outer plane, and ends, before relaxing and in 2 cells of its face, in Pt, Ti₂Sn₂ at 1.5 Å", "Ca₂PI ends, before relaxing and in one cell of its face, in CaPI, Ca at 0.5 Å"], "other_endings": [], "bonding": "shortest distance across 2.59 Å (P–Pt, the film's atom first); contacts within 1.17 times their covalent radii and 0.7 Å of both atoms' shortest: P–Pt 2.6 per nm² at 2.59–2.61 Å, P–Ti 2.6 per nm² at 2.73–2.76 Å, I–Pt 2.6 per nm² at 2.93–2.95 Å, Ca–Pt 5.2 per nm² at 2.94–3.01 Å, Ca–Sn 5.2 per nm² at 3.08–3.21 Å, I–Ti 2.6 per nm² at 3.26 Å", "structure": {"cell_A": [[0.0, 8.738, 0.0], [-8.738, 0.0, 0.0], [0.0, 0.0, 56.0]], "symbols": "Pt Ti Sn Ti Sn Pt Pt Ti Sn Ti Sn Pt Pt Ti Sn Ti Sn Pt Pt Ti Sn Ti Sn Pt Pt Ti Sn Ti Sn Pt Pt Ti Sn Ti Sn Pt Pt Ti Sn Ti Sn Pt Pt Ti Sn Ti Sn Pt Pt Ti Sn Ti Sn Pt Pt Ti Sn Ti Sn Pt Pt Ti Sn Ti Sn Pt Pt Ti Sn Ti Sn Pt Pt Ti Sn Ti Sn Pt Pt Ti Sn Ti Sn Pt Pt Ti Sn Ti Sn Pt Pt Ti Sn Ti Sn Pt Ca P I Ca Ca P I Ca Ca P I Ca Ca P I Ca Ca P I Ca Ca P I Ca Ca P I Ca Ca P I Ca Ca P I Ca Ca P I Ca Ca P I Ca Ca P I Ca", "substrate_atoms": 96, "positions_from_the_learned_potential_A": [[-0.01, 6.55, 7.37], [-6.46, 2.19, 8.66], [-0.01, 4.06, 8.33], [-2.29, 2.18, 8.66], [-4.37, 4.67, 8.33], [-2.19, 4.37, 10.06], [-6.56, 4.37, 10.06], [-4.37, 4.37, 11.57], [-2.18, 2.18, 11.63], [-0.0, 4.37, 11.57], [-6.55, 2.18, 11.63], [0.0, 6.55, 13.14], [0.0, 2.18, 13.14], [-6.55, 2.18, 14.68], [0.0, 4.37, 14.68], [-6.55, 6.55, 14.68], [0.0, 0.0, 14.68], [-2.18, 4.37, 16.23], [-6.55, 4.37, 16.23], [-4.37, 4.37, 17.77], [-6.55, 6.55, 17.77], [0.0, 4.37, 17.77], [-6.55, 2.18, 17.77], [0.0, 6.55, 19.32], [-8.74, 2.18, 19.32], [-2.18, 6.55, 20.86], [0.0, 4.37, 20.86], [-2.18, 2.18, 20.86], [0.0, 0.0, 20.86], [-2.18, 4.37, 22.41], [-6.55, 4.37, 22.41], [-4.37, 4.37, 23.95], [-6.55, 6.55, 23.95], [0.0, 4.37, 23.95], [-6.55, 2.18, 23.95], [0.0, 6.55, 25.5], [0.0, 2.18, 25.5], [-2.18, 6.58, 27.05], [-8.73, 4.37, 26.98], [-2.18, 2.17, 27.04], [-8.73, 8.73, 27.07], [-2.18, 4.38, 28.49], [-6.55, 4.38, 28.49], [-8.73, 8.65, 30.26], [-2.37, 2.24, 30.06], [-8.73, 4.36, 30.01], [-6.36, 2.24, 30.06], [-8.73, 2.12, 31.34], [-4.37, 2.18, 7.37], [-2.09, 6.55, 8.66], [-4.38, 8.43, 8.33], [-6.66, 6.55, 8.66], [-0.0, 0.3, 8.33], [-6.56, 8.74, 10.06], [-2.19, 8.73, 10.06], [-0.0, 0.0, 11.57], [-6.55, 6.55, 11.63], [-4.37, 8.74, 11.57], [-2.18, 6.55, 11.63], [-4.37, 2.18, 13.14], [-4.37, 6.55, 13.14], [-2.18, 6.55, 14.68], [-4.37, 0.0, 14.68], [-2.18, 2.18, 14.68], [-4.37, 4.37, 14.68], [-6.55, 0.0, 16.23], [-2.18, 0.0, 16.23], [0.0, 0.0, 17.77], [-2.18, 2.18, 17.77], [-4.37, 0.0, 17.77], [-2.18, 6.55, 17.77], [-4.37, 2.18, 19.32], [-4.37, 6.55, 19.32], [-6.55, 2.18, 20.86], [-4.37, 0.0, 20.86], [-6.55, 6.55, 20.86], [-4.37, 4.37, 20.86], [-6.55, 0.0, 22.41], [-2.18, 0.0, 22.41], [0.0, 0.0, 23.95], [-2.18, 2.18, 23.95], [-4.37, 0.0, 23.95], [-2.18, 6.55, 23.95], [-4.37, 2.18, 25.5], [-4.37, 6.55, 25.5], [-6.55, 2.17, 27.03], [-4.36, 0.0, 27.06], [-6.55, 6.58, 27.05], [-4.36, 4.37, 26.98], [-6.55, 8.73, 28.62], [-2.19, 8.73, 28.62], [-4.36, 4.4, 30.02], [-6.74, 6.51, 30.12], [-4.37, 0.08, 30.27], [-1.99, 6.5, 30.12], [-4.36, 6.61, 31.39], [-8.74, 5.58, 48.58], [-2.18, 7.31, 48.5], [-2.18, 2.99, 48.63], [-4.37, 0.41, 48.27], [-2.18, 7.55, 45.68], [-8.74, 0.65, 45.45], [-8.74, 5.0, 45.41], [-2.18, 2.48, 45.24], [-8.73, 0.84, 42.63], [-2.18, 2.67, 42.38], [-2.18, 7.04, 42.38], [-4.37, 4.5, 42.13], [-2.18, 2.88, 39.54], [-8.74, 4.71, 39.29], [-8.73, 0.34, 39.29], [-2.18, 6.54, 39.04], [-8.73, 4.9, 36.49], [-2.17, 6.74, 36.17], [-2.19, 2.31, 36.27], [-4.36, 8.5, 35.91], [-2.03, 6.87, 33.31], [-4.37, 8.61, 32.95], [-4.36, 4.27, 33.33], [-2.35, 1.83, 33.12], [-4.37, 5.58, 48.58], [-6.55, 7.31, 48.5], [-6.55, 2.99, 48.63], [-8.74, 0.41, 48.27], [-6.55, 7.55, 45.68], [-4.37, 0.65, 45.45], [-4.37, 5.0, 45.41], [-6.55, 2.48, 45.24], [-4.37, 0.84, 42.63], [-6.55, 2.67, 42.38], [-6.55, 7.04, 42.38], [-8.73, 4.5, 42.13], [-6.55, 2.88, 39.54], [-4.37, 4.71, 39.29], [-4.37, 0.34, 39.29], [-6.55, 6.54, 39.04], [-4.36, 4.91, 36.49], [-6.56, 6.74, 36.17], [-6.53, 2.31, 36.27], [-8.73, 8.57, 35.94], [-6.7, 6.87, 33.31], [-8.74, 0.15, 32.97], [-8.73, 4.39, 33.32], [-6.38, 1.83, 33.11]], "relaxed_positions_A": [[-0.01, 6.55, 7.37], [-6.46, 2.19, 8.66], [-0.01, 4.06, 8.33], [-2.29, 2.18, 8.66], [-4.37, 4.67, 8.33], [-2.19, 4.37, 10.06], [-6.56, 4.37, 10.06], [-4.37, 4.37, 11.57], [-2.18, 2.18, 11.63], [-0.0, 4.37, 11.57], [-6.55, 2.18, 11.63], [0.0, 6.55, 13.14], [0.0, 2.18, 13.14], [-6.55, 2.18, 14.68], [0.0, 4.37, 14.68], [-6.55, 6.55, 14.68], [0.0, 0.0, 14.68], [-2.18, 4.37, 16.23], [-6.55, 4.37, 16.23], [-4.37, 4.37, 17.77], [-6.55, 6.55, 17.77], [0.0, 4.37, 17.77], [-6.55, 2.18, 17.77], [0.0, 6.55, 19.32], [-8.74, 2.18, 19.32], [-2.18, 6.55, 20.86], [0.0, 4.37, 20.86], [-2.18, 2.18, 20.86], [0.0, 0.0, 20.86], [-2.18, 4.37, 22.41], [-6.55, 4.37, 22.41], [-4.37, 4.37, 23.95], [-6.55, 6.55, 23.95], [0.0, 4.37, 23.95], [-6.55, 2.18, 23.95], [0.0, 6.55, 25.5], [0.0, 2.18, 25.5], [-2.19, 6.57, 27.04], [-8.74, 4.37, 27.0], [-2.18, 2.17, 27.03], [-8.74, 8.74, 27.07], [-2.18, 4.38, 28.51], [-6.55, 4.38, 28.51], [-8.74, 8.68, 30.25], [-2.38, 2.22, 30.08], [-8.74, 4.36, 30.02], [-6.36, 2.22, 30.08], [-8.74, 2.17, 31.37], [-4.37, 2.18, 7.37], [-2.09, 6.55, 8.66], [-4.38, 8.43, 8.33], [-6.66, 6.55, 8.66], [-0.0, 0.3, 8.33], [-6.56, 8.74, 10.06], [-2.19, 8.73, 10.06], [0.0, 0.0, 11.57], [-6.55, 6.55, 11.63], [-4.37, 8.74, 11.57], [-2.18, 6.55, 11.63], [-4.37, 2.18, 13.14], [-4.37, 6.55, 13.14], [-2.18, 6.55, 14.68], [-4.37, 0.0, 14.68], [-2.18, 2.18, 14.68], [-4.37, 4.37, 14.68], [-6.55, 0.0, 16.23], [-2.18, 0.0, 16.23], [0.0, 0.0, 17.77], [-2.18, 2.18, 17.77], [-4.37, 0.0, 17.77], [-2.18, 6.55, 17.77], [-4.37, 2.18, 19.32], [-4.37, 6.55, 19.32], [-6.55, 2.18, 20.86], [-4.37, 0.0, 20.86], [-6.55, 6.55, 20.86], [-4.37, 4.37, 20.86], [-6.55, 0.0, 22.41], [-2.18, 0.0, 22.41], [0.0, 0.0, 23.95], [-2.18, 2.18, 23.95], [-4.37, 0.0, 23.95], [-2.18, 6.55, 23.95], [-4.37, 2.18, 25.5], [-4.37, 6.55, 25.5], [-6.56, 2.17, 27.03], [-4.37, -0.0, 27.07], [-6.55, 6.57, 27.04], [-4.37, 4.37, 27.0], [-6.55, 8.73, 28.6], [-2.18, 8.73, 28.6], [-4.37, 4.39, 30.03], [-6.74, 6.52, 30.14], [-4.37, 0.03, 30.25], [-1.99, 6.52, 30.14], [-4.37, 6.56, 31.42], [-8.74, 5.58, 48.6], [-2.18, 7.3, 48.52], [-2.18, 2.99, 48.65], [-4.37, 0.41, 48.29], [-2.18, 7.55, 45.7], [-8.74, 0.65, 45.46], [-8.74, 5.0, 45.43], [-2.18, 2.48, 45.26], [-8.73, 0.84, 42.65], [-2.18, 2.67, 42.4], [-2.18, 7.04, 42.4], [-4.37, 4.5, 42.15], [-2.18, 2.87, 39.56], [-8.73, 4.71, 39.31], [-8.73, 0.34, 39.31], [-2.18, 6.54, 39.06], [-8.73, 4.91, 36.49], [-2.17, 6.75, 36.21], [-2.2, 2.32, 36.3], [-4.37, 8.49, 35.89], [-2.06, 6.87, 33.33], [-4.37, 8.62, 32.98], [-4.37, 4.28, 33.28], [-2.32, 1.81, 33.14], [-4.37, 5.58, 48.6], [-6.55, 7.3, 48.52], [-6.55, 2.99, 48.65], [-8.73, 0.41, 48.29], [-6.55, 7.55, 45.7], [-4.37, 0.65, 45.46], [-4.37, 5.0, 45.43], [-6.55, 2.48, 45.26], [-4.37, 0.84, 42.65], [-6.55, 2.67, 42.4], [-6.55, 7.04, 42.4], [-8.73, 4.5, 42.15], [-6.55, 2.87, 39.56], [-4.37, 4.71, 39.31], [-4.36, 0.34, 39.31], [-6.55, 6.54, 39.06], [-4.37, 4.92, 36.48], [-6.56, 6.75, 36.21], [-6.53, 2.32, 36.3], [-8.73, 8.57, 35.92], [-6.67, 6.87, 33.33], [-8.73, 0.13, 33.0], [-8.73, 4.39, 33.28], [-6.41, 1.81, 33.14]], "largest_force_eV_per_A": 0.023}, "notes_on_the_results": {"warnings": ["Alone, the slab of TiPtSn has states deep in its gap, as a face that isn't fully reconstructed does. Its bare levels, the dipole and the work may therefore be far from a real surface's, and so may the line-up where the crystals hardly bond.", "The joined cell has next to no gap in r²SCAN, so the offsets depend on how the states there are filled."]}, "run_times": ["structure search with the learned potential PET-MAD and D3 (144 atoms): 208 s on 16 vCPUs (AMD EPYC).", "r²SCAN+rVV10 potentials and edges of a bulk crystal in our DFT code, 2 runs (3 to 4 atoms): 5 to 6 s each on 16 vCPUs (AMD EPYC).", "HSE06 band edges of a bulk crystal in our DFT code, 2 runs (3 to 4 atoms): 7 to 8 s each on 16 vCPUs (AMD EPYC).", "r²SCAN+rVV10 relaxation of a slab in our DFT code, 3 runs (48 to 144 atoms): 31 to 442 s each on 16 vCPUs (Intel Xeon).", "r²SCAN+rVV10 single point of a slab in our DFT code (144 atoms): 152 s on 60 vCPUs (Intel Xeon).", "r²SCAN+rVV10 single point of a slab in our DFT code, 2 runs (48 to 96 atoms): 101 to 196 s each on 16 vCPUs (Intel Xeon)."]}